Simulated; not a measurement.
{"formula": "Cu4Ga3AlSe8", "space_group": "P1", "property": "spontaneous polarisation and its reversal", "method": {"name": "r²SCAN, by the Berry phase along a path from a relaxed non-polar structure, at 0 K", "program": "The DFT code, with our own scripts for that structure, the path, the branch and the barrier", "known_error": "The error of these figures isn't known, since our tests against measurement counted no such run."}, "notes": ["Of six far references that were found, DFT was given only the two that a learned potential, PET-OMat, chose after relaxing each itself. No value here is the potential's.", "References were sought only in the crystal's primitive cell. An antipolar order that needs a larger cell wasn't tried, and could lie far lower, even below the crystal.", "The search can miss a real ferroelectric, as in our tests it did NaNO₂, which reverses by turning its groups.", "The remaining notes are on the crystal's structure and ground state.", "r²SCAN puts Cu's and Ag's filled d levels too high, so such a compound's gap is typically 0.6 to 1.1 eV too narrow, and can close."], "caution": "Some of these results are doubtful; see the notes after them.", "values": {"spontaneous_polarisation_μC_per_cm2": null, "switching_barrier_upper_bound_meV_per_atom": null, "polar_well_depth_upper_bound_meV_per_atom": null, "ideal_switching_field_upper_bound_MV_per_cm": null}, "structure": {"cell": {"a": 5.605, "b": 6.813, "c": 10.452, "alpha": 89.42, "beta": 74.45, "gamma": 65.71}, "sites": [["Cu", "1a", 0, 0, 0], ["Cu", "1a", 0.1232, 0.1251, 0.6245], ["Cu", "1a", 0.4986, 0.4992, 0.4999], ["Cu", "1a", 0.6257, 0.624, 0.1252], ["Ga", "1a", 0.3736, 0.3749, 0.8749], ["Ga", "1a", 0.7487, 0.7499, 0.7501], ["Ga", "1a", 0.8751, 0.8743, 0.3748], ["Al", "1a", 0.2499, 0.2493, 0.2497], ["Se", "1a", 0.0655, 0.812, 0.5624], ["Se", "1a", 0.1893, 0.9377, 0.1865], ["Se", "1a", 0.3076, 0.0626, 0.812], ["Se", "1a", 0.435, 0.1882, 0.4369], ["Se", "1a", 0.5621, 0.3117, 0.0637], ["Se", "1a", 0.688, 0.4356, 0.6857], ["Se", "1a", 0.8131, 0.5594, 0.3124], ["Se", "1a", 0.9346, 0.6895, 0.9395]], "relaxed_in": "r²SCAN", "starting_structure": "a guess, made by putting other elements into another crystal's structure, and relaxing or resizing it with learned potentials"}, "ground_state": {"method": "r²SCAN", "program": "dft", "energy_above_hull_meV_per_atom": 1, "magnetic_order": "none"}, "notes_on_the_results": {"notes": ["This run failed a check, so its figures are only in these notes, as calculated, and aren't given as values. The route that was found is so long and so high that it says little of the crystal's own polarisation.", "The polarisation came out as 94.1 μC/cm², along [1 −0.25 −1]. The polarisation is the change from the reference, a non-polar structure halfway to the reversed crystal, on the one branch that the Berry phase follows over 11 points of a path from there to the crystal, which are interpolated and not relaxed. It is the charge that this route carries, and one that moves other atoms, or turns whole molecules, can give another size or the opposite sign.", "Relaxed with its symmetry held, the reference has space group P-1, and came out 299 meV per atom above the crystal.", "With its own axes and origin, it has a = 6.117 Å, b = 6.688 Å, c = 9.865 Å, alpha = 72.66°, beta = 75.45° and gamma = 64.6°, with Cu at 2i (0.164, 0.6692, 0.7098), Cu at 2i (0.2652, 0.1693, 0.1411), Ga at 1a (0, 0, 0), Ga at 2i (0.0835, 0.6806, 0.403), Al at 1e (0.5, 0.5, 0), Se at 1b (0, 0, 0.5), Se at 1c (0, 0.5, 0), Se at 2i (0.2876, 0.3684, 0.5838), Se at 2i (0.3016, 0.7823, 0.1696) and Se at 2i (0.3721, 0.8271, 0.809).", "From the reference to the crystal, the crystal's sites move along the polarisation by Cu1 +1.61, Cu2 +0.89, Cu3 +0.86, Cu4 +1.63, Ga1 +1.69, Ga2 +0.80, Ga3 +0.56, Al +2.10, Se1 +0.43, Se2 +0.64, Se3 +0.41, Se4 0.00, Se5 −0.43, Se6 −0.61, Se7 −0.43 and Se8 −0.02 Å, measured from the mean of the Se atoms. The largest shift in any direction is 2.42 Å, of Al.", "Barrier to reversal: at most 528 meV per atom, at 47% of the way from the crystal to the reference. The points between the two are interpolated and not relaxed, so the hump may be far smaller or absent on a better path, and another route could be easier. Without the hump, the barrier would be the reference's own height.", "Ideal switching field: at most 138 MV/cm, from the path's steepest slope of the energy against the polarisation, with the whole crystal turning over at once. Real crystals switch at far lower fields, by moving the walls between domains, if they don't break down first.", "The path has a gap at every point that was calculated, and the reference's is 0.26 eV.", "Another reference, in space group P-1, lies 278 meV per atom above the crystal, so the polar well is at most that deep. Its unrelaxed path's barrier is 853 meV per atom. By that route the polarisation would be 69.4 μC/cm² along [−0.33 −1 0.67], since other atoms end in other places, and so more or less charge is carried across the crystal.", "The search found only far references, which take a large shear, or a shift of over 1.2 Å for some atom or 0.56 Å as a root mean square. A real crystal may well not switch by so long a route.", "A path with a barrier of over 300 meV per atom doesn't show that a field could reverse the crystal."]}, "run_times": {"this_property": ["The learned potential PET-OMat, screening of polarisation-switching paths (16 atoms, 6 paths): 41 s on 4 vCPUs (Intel Xeon).", "r²SCAN relaxation, 4 runs (16 atoms, 60 k-points): from 8 s (2 steps) to 3.0 min (21 steps) on 16 vCPUs, summing to 4.2 min.", "r²SCAN single point, 2 runs (16 atoms, 120 k-points): 12 to 51 s each on 16 vCPUs.", "r²SCAN single point with band energies, 5 runs (16 atoms, 75 k-points): from 10 s (bands at 15 k-points) to 66 s (bands at 7 k-points) on 16 vCPUs, summing to 2.9 min.", "r²SCAN single point with Berry-phase polarisation, 21 runs (16 atoms, 90 k-points): 12 to 77 s each on 16 vCPUs, summing to 11 min.", "Together these used 5.2 vCPU-hours."]}}